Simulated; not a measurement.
{"material": "C2/c LaNbO₄(010) on P-4m2 Si₃Ge(112) [diamond structure (110)]", "family": "junctions of semiconductors and insulators", "design": {"substrate": "Si3Ge", "film": "LaNbO4", "fit": 1}, "method": "One abrupt interface between two stoichiometric slabs in vacuum, at 0 K, with the film strained to the substrate. Indices are on the axes of each space group's standard setting. Each crystal was relaxed beforehand in r²SCAN+rVV10 in VASP. The learned potential PET-MAD ranked its faces and endings, and with D3 chose the arrangement, and but for magnetic metals and some other magnets set the film's thinning and inner displacements and each slab's far face, which DFT holds as they are. r²SCAN+rVV10 in our DFT code (PAW, 480 eV, dipole correction) relaxed up to 6 Å on each side of the interface, and the same atoms of each slab alone, for up to three pairs of endings. The values are those of the pair with the highest work of separation less the cost of its two cuts, which is the potential's less what the bare slabs gain in DFT. Band edges are those of the unstrained bulk crystals in HSE06, plus any spin–orbit shift from r²SCAN in VASP, lined up by the atoms' potentials in each slab's middle, and followed to the interface along any field there.", "check_against_measurements": {"summary": "The valence offsets were compared with published measurements on 103 pairs, whatever face was measured, and the conduction offsets on 40, many of them derived from measured gaps. They were 0.91 and 0.93 eV off (root mean square). Half of the valence offsets were within 0.38 eV, but 19 missed by over 1 eV, and the worst by 3.9 eV. Sorted afterwards, those with a face that is said to be made neutral by a partly filled plane, or with a warning of a field, did no better than predicting no change, and those with a gap of over 6 eV were about 1.2 eV off. The work and the dipole are unchecked. About a fifth of the library was added after this comparison: most of its magnets, ordered alloys and semimetals, every crystal of over 24 atoms, and those with Pr, Nd or a noble gas.", "properties": {"valence offset": {"bar": "missed, with a mean error in a change of 0.92 eV, against a bar of 0.35 and 1.76 for predicting no change", "least_change_taken_as_resolved": "0.95 eV"}, "conduction offset": {"bar": "missed, with a mean error in a change of 0.70 eV, against a bar of 0.35 and 1.42 for predicting no change", "least_change_taken_as_resolved": "0.95 eV"}}}, "known_limit": "Our DFT code often warns that a k-mesh, which is shifted off Γ, lacks the crystal's symmetry. For 107 bulk crystals with that warning, the HSE06 gaps were within 0.1 eV of VASP's. Its effect on the slabs is untested.", "warnings": ["Si₃Ge is a small ordered cell, which stands for a crystal whose mixed atoms are usually disordered. Its gap and band edges may differ from a random one's by a few tenths of an eV.", "Nothing tests how far the two crystals would react in time, or whether this interface could be grown. Other faces, endings or oxygen contents can give very different values."], "caution": "Some of these results are doubtful; see the notes after them.", "substrate": {"formula": "Si3Ge", "space_group": "P-4m2", "lattice_lengths_A": [3.868, 3.868, 5.496], "face": "(112)", "cells_in_the_ending": 1, "outer_planes_before_relaxing": "Si₃Ge, Si₃Ge at 2.0 Å", "on_the_relaxed_bare_face": "each element's outermost atom lies at a depth of 0.0 Å for Ge and 0.3 Å for Si", "hse06_gap_eV": 0.82, "r2scan_rvv10_gap_without_spin_orbit_coupling_eV": 0.47, "spin_orbit_coupling_included": true, "bare_ionisation_energy_eV": 5.23, "bare_electron_affinity_eV": 4.4}, "film": {"formula": "LaNbO4", "space_group": "C2/c", "lattice_lengths_A": [7.321, 11.467, 5.193], "face": "(010)", "cells_in_the_ending": 1, "outer_planes_before_relaxing": "O₂, La at 0.9 Å, Nb at 1.2 Å, O₂ at 2.0 Å", "on_the_relaxed_bare_face": "each element's outermost atom lies at a depth of 0.0 Å for O, 0.8 Å for La and 1.1 Å for Nb", "note": "The lattice lengths are the unstrained crystal's, and the bare levels the strained film's.", "hse06_gap_eV": 5.26, "r2scan_rvv10_gap_without_spin_orbit_coupling_eV": 4.21, "spin_orbit_coupling_included": true, "bare_ionisation_energy_eV": 7.81, "bare_electron_affinity_eV": 2.55}, "fit": "3 cells of LaNbO₄(010) on 2 of Si₃Ge(112), with [101] along [1-10], in 84.8 Å² and 248 atoms; the film is strained by +2.9% and −4.5% in the plane and +1.7% along its normal", "values": {"valence_offset_eV": -4.13, "conduction_offset_eV": 0.31, "work_of_separation_J_per_m2": 1.05, "shortest_distance_across_A": 1.7, "interface_dipole_eV": -1.54, "alignment": "straddling (type I), with the lower conduction edge in Si₃Ge and the higher valence edge in Si₃Ge"}, "standard_errors": {}, "definitions": {"valence_offset_eV": "The film's valence edge less the substrate's.", "conduction_offset_eV": "The film's conduction edge less the substrate's.", "work_of_separation_J_per_m2": "The energy to part the interface into two relaxed slabs, with the film still strained.", "shortest_distance_across_A": "The shortest distance between an atom of the substrate and one of the film.", "interface_dipole_eV": "How far joining raises the film's levels against the substrate's, from where a common vacuum level puts them."}, "search": ["the learned potential PET-MAD, with D3's dispersion, relaxed 32 placings, and has a work of separation of 1.05 J/m² for this one", "Si₃Ge ends, before relaxing and in one cell of its face, in Si₃Ge, Si₃Ge at 2.0 Å", "LaNbO₄ ends, before relaxing and in one cell of its face, in O₂, La at 0.9 Å, Nb at 1.2 Å, O₂ at 2.0 Å", "Si₃Ge's indices are on its ordered cell's axes, and its (112) is the (110) face of its parent diamond structure", "the far face of Si₃Ge, away from the interface, is capped with hydrogen, which the count of atoms includes"], "other_endings": [], "bonding": "shortest distance across 1.70 Å (O–Si, the film's atom first); contacts within 1.17 times their covalent radii and 0.7 Å of both atoms' shortest: O–Si 4.7 per nm² at 1.70–1.76 Å, Nb–Ge 1.2 per nm² at 2.77 Å, La–Ge 2.4 per nm² at 3.12–3.33 Å, La–Si 2.4 per nm² at 3.14–3.37 Å", "structure": {"cell_A": [[5.47, 0.0, 0.0], [0.0, 15.509, 0.0], [0.0, 0.0, 60.48]], "symbols": "Si Ge Si Si Si Ge Si Si Si Ge Si Si Si Ge Si Si Si Ge Si Si Si Ge Si Si Si Ge Si Si Si Ge Si Si Si Ge Si Si Si Ge Si Si Si Ge Si Si Si Ge Si Si H H H H Si Ge Si Si Si Ge Si Si Si Ge Si Si Si Ge Si Si Si Ge Si Si Si Ge Si Si Si Ge Si Si Si Ge Si Si Si Ge Si Si Si Ge Si Si Si Ge Si Si Si Ge Si Si H H H H O O La Nb O O O O Nb La O O O O La Nb O O O O Nb La O O O O La Nb O O O O Nb La O O O O La Nb O O O O Nb La O O O O La Nb O O O O Nb La O O O O La Nb O O O O Nb La O O O O La Nb O O O O Nb La O O O O La Nb O O O O Nb La O O O O La Nb O O O O Nb La O O O O La Nb O O O O Nb La O O O O La Nb O O O O Nb La O O O O La Nb O O O O Nb La O O", "substrate_atoms": 104, "positions_from_the_learned_potential_A": [[1.41, 3.8, 8.28], [2.72, 5.78, 8.3], [2.72, 1.87, 8.31], [1.35, 7.72, 8.32], [4.11, 1.85, 10.2], [0.01, 3.82, 10.21], [5.47, 7.69, 10.23], [4.1, 5.77, 10.24], [1.37, 7.66, 12.13], [2.73, 1.87, 12.15], [2.74, 5.75, 12.16], [1.37, 3.84, 12.18], [4.1, 5.72, 14.07], [0.0, 7.68, 14.09], [0.0, 3.8, 14.09], [4.1, 1.89, 14.11], [1.37, 3.79, 16.01], [2.74, 5.75, 16.03], [2.74, 1.88, 16.03], [1.37, 7.71, 16.05], [4.1, 1.86, 17.95], [0.0, 3.82, 17.97], [0.0, 7.7, 17.97], [4.1, 5.78, 17.99], [1.37, 7.69, 19.89], [2.74, 1.89, 19.9], [2.74, 5.77, 19.9], [1.37, 3.85, 19.92], [4.1, 5.76, 21.82], [0.0, 7.72, 21.84], [0.0, 3.84, 21.84], [4.1, 1.92, 21.86], [1.37, 3.83, 23.76], [2.74, 5.79, 23.78], [2.74, 1.91, 23.78], [1.37, 7.75, 23.8], [4.09, 1.9, 25.71], [5.47, 3.86, 25.76], [0.03, 7.71, 25.77], [4.08, 5.82, 25.78], [1.32, 7.7, 27.79], [2.67, 1.87, 27.66], [2.74, 5.8, 27.72], [1.39, 3.88, 27.73], [3.91, 5.67, 29.74], [0.11, 15.38, 29.52], [5.32, 3.82, 29.53], [4.15, 1.81, 29.53], [0.53, 3.8, 7.07], [3.62, 5.8, 7.06], [3.58, 1.84, 7.09], [0.48, 7.72, 7.1], [1.41, 11.55, 8.28], [2.72, 13.53, 8.3], [2.72, 9.62, 8.31], [1.35, 15.47, 8.32], [4.11, 9.61, 10.2], [0.01, 11.57, 10.21], [5.47, 15.44, 10.23], [4.1, 13.53, 10.24], [1.37, 15.42, 12.13], [2.73, 9.63, 12.15], [2.74, 13.5, 12.16], [1.37, 11.59, 12.18], [4.1, 13.48, 14.07], [0.0, 15.44, 14.09], [0.0, 11.56, 14.09], [4.1, 9.64, 14.11], [1.37, 11.55, 16.01], [2.74, 13.51, 16.03], [2.74, 9.63, 16.03], [1.37, 15.46, 16.05], [4.1, 9.62, 17.95], [0.0, 11.58, 17.97], [5.47, 15.45, 17.97], [4.1, 13.54, 17.99], [1.37, 15.44, 19.89], [2.74, 9.65, 19.9], [2.74, 13.52, 19.9], [1.37, 11.61, 19.92], [4.1, 13.51, 21.82], [0.0, 15.47, 21.84], [0.0, 11.6, 21.84], [4.1, 9.68, 21.86], [1.37, 11.58, 23.76], [2.74, 13.54, 23.78], [2.74, 9.67, 23.78], [1.37, 15.5, 23.8], [4.09, 9.6, 25.73], [5.44, 11.57, 25.66], [5.44, 15.49, 25.65], [4.13, 13.56, 25.72], [1.34, 15.42, 27.51], [2.72, 9.65, 27.72], [2.74, 13.55, 27.61], [1.43, 11.63, 27.51], [4.16, 13.42, 29.51], [5.42, 7.67, 29.79], [0.23, 11.67, 29.44], [4.33, 9.81, 29.54], [0.53, 11.55, 7.07], [3.62, 13.56, 7.06], [3.58, 9.59, 7.09], [0.48, 15.48, 7.1], [0.51, 7.33, 53.42], [2.55, 9.49, 53.42], [4.26, 11.0, 52.57], [1.53, 8.41, 52.36], [0.22, 9.5, 51.48], [2.85, 7.33, 51.48], [2.87, 9.99, 50.7], [0.2, 12.01, 50.7], [1.53, 11.0, 49.83], [4.27, 8.41, 49.6], [2.35, 12.24, 48.72], [0.71, 9.76, 48.72], [3.44, 9.75, 47.68], [5.09, 12.24, 47.68], [1.53, 8.41, 46.78], [4.27, 11.0, 46.58], [2.95, 11.98, 45.66], [0.12, 10.03, 45.66], [0.12, 7.44, 44.9], [2.95, 9.39, 44.9], [4.27, 8.42, 43.98], [1.53, 11.0, 43.78], [5.09, 9.65, 42.88], [3.44, 7.17, 42.88], [0.71, 7.17, 41.85], [2.36, 9.66, 41.85], [4.27, 11.0, 40.95], [1.53, 8.41, 40.74], [0.21, 9.39, 39.83], [2.85, 7.44, 39.83], [2.85, 10.02, 39.07], [0.21, 11.98, 39.07], [1.53, 11.0, 38.15], [4.26, 8.42, 37.95], [2.36, 12.24, 37.05], [0.71, 9.76, 37.05], [3.48, 9.78, 36.03], [5.07, 12.2, 35.88], [1.47, 8.41, 35.14], [4.27, 10.92, 34.8], [3.17, 12.17, 33.8], [0.11, 10.01, 33.75], [5.26, 7.28, 33.26], [2.98, 9.55, 33.53], [4.13, 8.53, 32.33], [1.75, 11.11, 32.08], [3.76, 10.15, 31.12], [2.75, 7.65, 31.67], [0.51, 2.16, 53.42], [2.55, 4.32, 53.42], [4.26, 5.83, 52.57], [1.53, 3.24, 52.36], [0.22, 4.33, 51.48], [2.85, 2.16, 51.48], [2.87, 4.82, 50.7], [0.2, 6.84, 50.7], [1.53, 5.83, 49.83], [4.27, 3.24, 49.6], [2.35, 7.07, 48.72], [0.71, 4.59, 48.72], [3.44, 4.58, 47.68], [5.09, 7.07, 47.68], [1.53, 3.25, 46.78], [4.27, 5.83, 46.58], [2.95, 6.81, 45.66], [0.12, 4.86, 45.66], [0.12, 2.27, 44.9], [2.95, 4.23, 44.9], [4.27, 3.25, 43.98], [1.53, 5.83, 43.78], [5.09, 4.48, 42.88], [3.44, 2.0, 42.88], [0.71, 2.0, 41.85], [2.36, 4.49, 41.85], [4.27, 5.83, 40.95], [1.53, 3.25, 40.74], [0.21, 4.22, 39.83], [2.85, 2.27, 39.83], [2.85, 4.85, 39.07], [0.21, 6.81, 39.07], [1.53, 5.83, 38.15], [4.26, 3.25, 37.95], [2.36, 7.07, 37.05], [0.71, 4.59, 37.05], [3.52, 4.52, 35.91], [5.01, 7.04, 35.94], [1.51, 3.3, 35.14], [4.18, 5.85, 34.79], [2.6, 6.62, 34.19], [5.39, 4.66, 33.76], [0.16, 2.05, 33.46], [2.86, 4.26, 33.11], [4.31, 3.19, 32.59], [1.39, 5.8, 32.02], [0.31, 3.63, 31.2], [3.5, 2.1, 31.11], [0.51, 12.5, 53.42], [2.55, 14.66, 53.42], [4.26, 0.66, 52.57], [1.53, 13.58, 52.36], [0.22, 14.67, 51.48], [2.85, 12.5, 51.48], [2.87, 15.16, 50.7], [0.2, 1.67, 50.7], [1.53, 0.66, 49.83], [4.27, 13.58, 49.6], [2.35, 1.9, 48.72], [0.71, 14.93, 48.72], [3.44, 14.92, 47.68], [5.09, 1.9, 47.68], [1.53, 13.58, 46.78], [4.27, 0.66, 46.58], [2.95, 1.64, 45.66], [0.12, 15.19, 45.66], [0.12, 12.61, 44.9], [2.95, 14.56, 44.9], [4.27, 13.59, 43.98], [1.53, 0.66, 43.78], [5.09, 14.82, 42.88], [3.44, 12.34, 42.88], [0.71, 12.34, 41.85], [2.36, 14.83, 41.85], [4.27, 0.66, 40.95], [1.53, 13.58, 40.74], [0.21, 14.56, 39.83], [2.85, 12.61, 39.83], [2.85, 15.19, 39.07], [0.21, 1.64, 39.07], [1.53, 0.66, 38.15], [4.26, 13.59, 37.95], [2.36, 1.9, 37.05], [0.71, 14.93, 37.05], [3.39, 15.02, 36.14], [5.11, 1.9, 36.09], [1.58, 13.57, 35.19], [4.23, 0.7, 35.0], [3.11, 1.89, 33.91], [5.46, 15.0, 34.27], [0.38, 12.73, 33.06], [2.87, 14.8, 33.52], [4.34, 13.82, 32.68], [1.62, 0.76, 32.15], [4.97, 15.26, 31.82], [3.41, 13.19, 31.06]], "relaxed_positions_A": [[1.41, 3.8, 8.28], [2.72, 5.78, 8.3], [2.72, 1.87, 8.31], [1.35, 7.72, 8.32], [4.11, 1.85, 10.2], [0.01, 3.82, 10.21], [5.47, 7.69, 10.23], [4.1, 5.77, 10.24], [1.37, 7.66, 12.13], [2.73, 1.87, 12.15], [2.74, 5.75, 12.16], [1.37, 3.84, 12.18], [4.1, 5.72, 14.07], [0.0, 7.68, 14.09], [0.0, 3.8, 14.09], [4.1, 1.89, 14.11], [1.37, 3.79, 16.01], [2.74, 5.75, 16.03], [2.74, 1.88, 16.03], [1.37, 7.71, 16.05], [4.1, 1.86, 17.95], [0.0, 3.82, 17.97], [0.0, 7.7, 17.97], [4.1, 5.78, 17.99], [1.37, 7.69, 19.89], [2.74, 1.89, 19.9], [2.74, 5.77, 19.9], [1.37, 3.85, 19.92], [4.1, 5.76, 21.82], [0.0, 7.72, 21.84], [0.0, 3.84, 21.84], [4.1, 1.92, 21.86], [1.37, 3.83, 23.76], [2.74, 5.79, 23.78], [2.74, 1.91, 23.78], [1.37, 7.75, 23.8], [4.07, 1.92, 25.74], [5.45, 3.87, 25.76], [-0.01, 7.74, 25.74], [4.07, 5.83, 25.77], [1.31, 7.75, 27.7], [2.62, 1.89, 27.69], [2.68, 5.84, 27.7], [1.33, 3.92, 27.77], [3.81, 5.84, 29.75], [0.18, 15.44, 29.56], [5.19, 3.92, 29.53], [4.14, 1.82, 29.51], [0.53, 3.8, 7.07], [3.62, 5.8, 7.06], [3.58, 1.84, 7.09], [0.48, 7.72, 7.1], [1.41, 11.55, 8.28], [2.72, 13.53, 8.3], [2.72, 9.62, 8.31], [1.35, 15.47, 8.32], [4.11, 9.61, 10.2], [0.01, 11.57, 10.21], [5.47, 15.44, 10.23], [4.1, 13.53, 10.24], [1.37, 15.42, 12.13], [2.73, 9.63, 12.15], [2.74, 13.5, 12.16], [1.37, 11.59, 12.18], [4.1, 13.48, 14.07], [0.0, 15.44, 14.09], [0.0, 11.56, 14.09], [4.1, 9.64, 14.11], [1.37, 11.55, 16.01], [2.74, 13.51, 16.03], [2.74, 9.63, 16.03], [1.37, 15.46, 16.05], [4.1, 9.62, 17.95], [0.0, 11.58, 17.97], [5.47, 15.45, 17.97], [4.1, 13.54, 17.99], [1.37, 15.44, 19.89], [2.74, 9.65, 19.9], [2.74, 13.52, 19.9], [1.37, 11.61, 19.92], [4.1, 13.51, 21.82], [0.0, 15.47, 21.84], [0.0, 11.6, 21.84], [4.1, 9.68, 21.86], [1.37, 11.58, 23.76], [2.74, 13.54, 23.78], [2.74, 9.67, 23.78], [1.37, 15.5, 23.8], [4.09, 9.64, 25.71], [5.46, 11.6, 25.68], [5.44, 15.5, 25.65], [4.13, 13.57, 25.72], [1.33, 15.43, 27.51], [2.73, 9.69, 27.69], [2.78, 13.57, 27.64], [1.44, 11.67, 27.54], [4.22, 13.44, 29.54], [5.43, 7.67, 29.71], [0.3, 11.67, 29.52], [4.35, 9.84, 29.44], [0.53, 11.55, 7.07], [3.62, 13.56, 7.06], [3.58, 9.59, 7.09], [0.48, 15.48, 7.1], [0.63, 7.26, 53.46], [2.67, 9.41, 53.46], [4.38, 10.92, 52.6], [1.65, 8.34, 52.39], [0.34, 9.42, 51.52], [2.96, 7.25, 51.52], [2.98, 9.91, 50.74], [0.31, 11.94, 50.74], [1.65, 10.92, 49.86], [4.38, 8.34, 49.63], [2.47, 12.16, 48.75], [0.83, 9.68, 48.76], [3.56, 9.68, 47.71], [5.21, 12.17, 47.71], [1.65, 8.34, 46.82], [4.38, 10.92, 46.61], [3.06, 11.9, 45.69], [0.23, 9.95, 45.69], [0.23, 7.36, 44.94], [3.07, 9.32, 44.94], [4.38, 8.34, 44.02], [1.65, 10.93, 43.81], [5.21, 9.58, 42.92], [3.56, 7.1, 42.92], [0.82, 7.09, 41.88], [2.47, 9.58, 41.88], [4.38, 10.92, 40.99], [1.65, 8.34, 40.78], [0.33, 9.31, 39.86], [2.97, 7.36, 39.86], [2.97, 9.95, 39.11], [0.33, 11.9, 39.11], [1.65, 10.92, 38.19], [4.38, 8.34, 37.98], [2.48, 12.16, 37.08], [0.83, 9.68, 37.09], [3.58, 9.73, 36.1], [5.15, 12.19, 35.96], [1.71, 8.38, 35.12], [4.45, 10.82, 34.86], [3.36, 12.07, 33.84], [0.57, 10.17, 34.07], [5.02, 7.09, 33.12], [3.48, 9.44, 33.51], [3.97, 8.25, 31.99], [1.91, 11.02, 32.14], [3.77, 10.04, 31.02], [2.18, 7.93, 31.92], [0.63, 2.09, 53.46], [2.67, 4.24, 53.46], [4.38, 5.75, 52.6], [1.65, 3.17, 52.39], [0.34, 4.25, 51.52], [2.96, 2.09, 51.52], [2.98, 4.74, 50.74], [0.31, 6.77, 50.74], [1.65, 5.75, 49.86], [4.38, 3.17, 49.63], [2.47, 7.0, 48.75], [0.83, 4.51, 48.76], [3.56, 4.51, 47.71], [5.21, 7.0, 47.71], [1.65, 3.17, 46.82], [4.38, 5.75, 46.61], [3.06, 6.73, 45.69], [0.23, 4.78, 45.69], [0.23, 2.19, 44.94], [3.07, 4.15, 44.94], [4.38, 3.17, 44.02], [1.65, 5.76, 43.81], [5.21, 4.41, 42.92], [3.56, 1.93, 42.92], [0.82, 1.92, 41.88], [2.47, 4.41, 41.88], [4.38, 5.75, 40.99], [1.65, 3.17, 40.78], [0.33, 4.15, 39.86], [2.97, 2.19, 39.86], [2.97, 4.78, 39.11], [0.33, 6.73, 39.11], [1.65, 5.76, 38.19], [4.38, 3.17, 37.98], [2.48, 6.99, 37.08], [0.83, 4.51, 37.09], [3.63, 4.45, 35.94], [5.09, 7.01, 35.86], [1.62, 3.25, 35.15], [4.22, 5.79, 34.78], [2.54, 6.41, 34.25], [5.44, 4.56, 33.8], [0.29, 1.99, 33.44], [2.93, 4.15, 33.06], [4.39, 3.06, 32.62], [1.35, 5.76, 32.06], [0.17, 3.69, 31.2], [3.53, 2.07, 31.14], [0.63, 12.42, 53.46], [2.67, 14.58, 53.46], [4.38, 0.58, 52.6], [1.65, 13.51, 52.39], [0.34, 14.59, 51.52], [2.96, 12.42, 51.52], [2.98, 15.08, 50.74], [0.31, 1.6, 50.74], [1.65, 0.58, 49.86], [4.38, 13.51, 49.63], [2.47, 1.83, 48.75], [0.83, 14.85, 48.76], [3.56, 14.85, 47.71], [5.21, 1.83, 47.71], [1.65, 13.51, 46.82], [4.38, 0.58, 46.61], [3.06, 1.56, 45.69], [0.23, 15.12, 45.69], [0.23, 12.53, 44.94], [3.07, 14.49, 44.94], [4.38, 13.51, 44.02], [1.65, 0.59, 43.81], [5.21, 14.75, 42.92], [3.56, 12.26, 42.92], [0.82, 12.26, 41.88], [2.47, 14.75, 41.88], [4.38, 0.58, 40.99], [1.65, 13.51, 40.78], [0.33, 14.48, 39.86], [2.97, 12.53, 39.86], [2.97, 15.12, 39.11], [0.33, 1.56, 39.11], [1.65, 0.59, 38.19], [4.38, 13.51, 37.98], [2.48, 1.82, 37.08], [0.83, 14.85, 37.09], [3.46, 14.95, 36.23], [5.24, 1.83, 36.12], [1.69, 13.44, 35.22], [4.33, 0.59, 35.08], [3.23, 1.79, 33.97], [5.59, 14.96, 34.34], [0.55, 12.76, 33.01], [2.99, 14.7, 33.63], [4.43, 13.75, 32.71], [1.72, 0.56, 32.2], [4.97, 15.26, 31.91], [3.47, 13.18, 31.1]], "largest_force_eV_per_A": 0.073}, "notes_on_the_results": {"warnings": ["Alone, the slab of Si₃Ge has states deep in its gap, as a face that isn't fully reconstructed does. Its bare levels, the dipole and the work may therefore be far from a real surface's, and so may the line-up where the crystals hardly bond.", "The joined cell has rearranged, moving an atom of O in LaNbO₄ by 1.7 Å, and another search could end elsewhere."]}, "run_times": ["structure search with the learned potential PET-MAD and D3 (248 atoms): 682 s on 16 vCPUs (AMD EPYC).", "r²SCAN+rVV10 potentials and edges of a bulk crystal in our DFT code, 2 runs (4 to 12 atoms): 4 to 7 s each on 16 vCPUs (AMD EPYC).", "HSE06 band edges of a bulk crystal in our DFT code, 2 runs (4 to 12 atoms): 7 to 18 s each on 16 vCPUs (AMD EPYC, Intel Xeon).", "r²SCAN+rVV10 relaxation of a slab in our DFT code, 3 runs (104 to 248 atoms): 87 to 2,595 s each on 16 vCPUs (AMD EPYC).", "r²SCAN+rVV10 single point of a slab in our DFT code, 3 runs (104 to 248 atoms): 34 to 741 s each on 16 vCPUs (AMD EPYC)."]}